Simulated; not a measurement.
{"film": "amorphous In–Ga–Zn oxide (In:Ga:Zn = 2:3:1)", "defect": "one added O", "series": "Added O atoms in amorphous In–Ga–Zn oxide (In:Ga:Zn = 2:3:1), from site to site", "method": "Plane-wave PAW DFT in our DFT code, at the one k-point (¼, ¼, ¼) and at the film's own fixed lattice. r²SCAN found the structures, with the middle of a smooth cutoff at 330 eV in the searches and then at 540 eV. HSE06, DD-PBE0 and HISS are single points at those structures, at 510 eV. DD-PBE0 has 1/ε∞ = 0.282 of exact exchange, by the film's calculated ε∞, and HISS is a double range-separated hybrid. An even number of electrons was relaxed without spin, and then tested for a lower magnetic state in r²SCAN, but in the hybrids only at a peroxide's saddles with a narrow gap. \"HSE06, relaxed\" is no single point, but has each structure converged again in HSE06. At each charge DFT relaxed starting structures about the site. Where a first round of those gave a form of the wanted sort, with an even number of electrons, a learned potential proposed more. The lowest form of that sort was taken, which needn't be the lowest in the cell. Where hops were searched, it then settled, step by step, into any lower minimum that it reaches with its charge kept, either over less than 0.2 eV or, if that minimum is no hop away, by a way no higher than its lowest hop. The film wasn't annealed about it. At −2 the added O is an oxide ion like the rest, and is taken to be the one that is left over when all O are matched to the perfect film's sites by the least movement. At 0 two O are bonded, as a peroxide. The first starts lay within about 3.5 Å of the chosen O, and were followed wherever they relaxed to. The charge −1, which has one hole within 4.2 Å of the added O, was searched from their forms. A single hole counts as trapped if two atoms have at least 0.45 of its spin in r²SCAN, by Hirshfeld's moments. r²SCAN tends to spread a hole, and to distort the film too little about it. It may find none where a hybrid would, and the hybrids' single points may bind one too weakly. That, or a missed form, would make the correlation energy U too low. So a hole was also relaxed in HSE06 directly, with the metals pushed back from one O near the defect, and the spin set there. It began from r²SCAN's lowest minimum, or from the form with no hole, and r²SCAN's starts may include its result. In \"HSE06, relaxed\", levels and comparisons between sites take the lower of the two forms, unless that hole went over 4.2 Å away. Where it's over 0.1 eV the lower, those comparisons leave out the other methods' values that involve this charge, as a film's means always do. They leave out those values in every method where HSE06's hole didn't stay at the defect, and r²SCAN's lies over 0.2 eV above one that spread or went elsewhere. A hop moves the defect by over 1.5 Å, or changes which anions are bonded to each other. It keeps its charge all the way, and in r²SCAN has a barrier back of at least 0.15 eV. Ways on which the charge leaves for a band weren't aimed at, and don't count. An oxide ion often moves by pushing on the next, so any O within 3 Å of it may make that move. But where the spare's own place moves no more than 1.5 Å, it's called a rearrangement, and isn't ranked among the ion's hops. A peroxide's paths were searched without spin, so a lower one on which its two holes part would be missed. A hop's barrier is r²SCAN's highest saddle over the start, with no zero-point energy or correction for images. Where it has several, those within 0.1 eV of that one were tested too, and some lower ones, as where its prefactor is large. So was every saddle at which a peroxide's bond is over 1.6 Å long, or shared with a third O, as the hybrids raise those. Its rate adds the waiting time over any of them that lengthens the wait by a quarter or more in some method. An untested one may still be the slowest. A rate is along that one way, and counts no time in any minimum but the start. A hop's end may fall further. A single hop may be undone, so these aren't the activation energies of diffusion. Climbing-image nudged elastic bands (NEBs) ran towards the likeliest neighbouring minima. A saddle was sought at each hump, and any that converged was relaxed down both sides, until saddles, or NEBs with no hump, joined the two ends, or a few rounds had run. The lowest hops found are given, with each sort of end in turn. Rates are from harmonic transition-state theory with quantum modes and no thermal expansion, times Skodje and Truhlar's tunnelling factor for a parabolic barrier. A prefactor is one saddle's rate divided by exp(−barrier/kT), so it includes the zero-point energy, which the barrier leaves out. Every method's rate has r²SCAN's prefactor, in which any other mode within 15 cm⁻¹ of zero counts as 15. The modes are the whole cell's, at the lower cutoff. Structures and charges are r²SCAN's. A way that was still unjoined after a few rounds of NEBs was dropped, unless those put it under every joined hop, in which case more were run. In, Ga and Zn count as bonded to O, F or N within 2.65, 2.35 and 2.5 Å, and to Cl within 0.35 more. Two anions are bonded within 2.1 Å, or 2.3 with Cl. A metal's count of O leaves out an added O₂. Its bond to O is broken or made if it passes that length by 0.15 Å on both sides.", "film's_making": "The film is modelled by 8 cubic, periodic and stoichiometric cells of 174 atoms, with no surface and no hydrogen of their own. A learned potential cooled each from a melt, at 10 K/ps from 1,900 to 700 K, at no pressure. r²SCAN relaxed the cells to zero pressure, though a cube keeps a shear stress of about 1 GPa, and aged them: it put a vacancy (neutral, and +2) or a proton at each O, or a hydride beside each metal atom, relaxed, undid that and relaxed again, and kept any form that was over 0.04 eV lower with no O–O or metal–metal bond. A wider search can still find lower ones. A sputtered or ALD film isn't made so, and its structure may differ.", "known_errors": "At 14 sites of seven such defects in two compositions, r²SCAN's search was repeated with about twice the starts and paths. Two, of F and Cl in an O's place, found lower starts and hadn't ended. Of the others' 14 lowest barriers, eight stayed within 0.05 eV, and six fell, by 3 to 23%, so a lower hop is often missed. Converged again in cells four times as large, in r²SCAN at the lower cutoff, 13 barriers moved by 0.06 eV (root mean square; 4% of their mean), and one of them by about 20%. Another, which moves 26 atoms, didn't converge there. At the same structures, 94 r²SCAN barriers, none of them O₂'s, differed in VASP by 0.05 eV (root mean square; 4% of their mean), and the oxide ion's by 9%. Against the RPA at the same structures, 131 barriers of F, Cl, N₂ and the oxide ion differed by 8% in r²SCAN, 4% in HSE06, 5% in DD-PBE0 and 14% in HISS (root mean squares, over their mean of 1.3 eV). But 31 of a peroxide were on average 5% under the RPA's in r²SCAN, and 28% over it in HSE06, 33% in DD-PBE0 and 55% in HISS. These defects' prefactors weren't tested, and nor was the harmonic approximation.", "lab_check": "We know of no measured barrier or rate that is surely this defect's, so these values are unchecked.", "cell": {"atoms": "In24 Ga36 Zn12 O102", "side_Å": 12.98, "film's_density_g/cm³": 5.81}, "site": "cell 2, site 158, an O that was chosen at random, apart from its cell's others", "charges": [{"charge": "−2", "start": {"it_is": "an oxide ion", "its_anions": [{"atom": "O", "its_metals_(and_how_many_O_each_has)": "In at 2.08 Å (6 O), In at 2.12 Å (5 O), In at 2.20 Å (6 O)", "Bader_charge_e": -1.26}]}, "other_charges'_lowest_forms,_with_electrons_at_the_conduction_edge": {"0": {"away_Å": 2.1, "over_this_start,_with_that_move_but_no_barrier_eV": {"r²SCAN": 0.96, "HSE06": 1.34, "DD-PBE0": 2.21, "HISS": 2.19, "HSE06, relaxed": 1.4}}, "−1": {"away_Å": 0.8, "over_this_start,_with_that_move_but_no_barrier_eV": {"r²SCAN": 0.7, "HSE06": 1.02, "DD-PBE0": 1.45, "HISS": 1.42, "HSE06, relaxed": 1.05}}}, "search": "22 relaxations at neighbouring places, 10 NEBs and 10 saddles, some of which may be the same", "hops": [{"hop": "the spare oxide ion moves on", "the_spare's_place_moves,_whichever_O_takes_it,_by_Å": 3.86, "saddles_on_the_way": 1, "film's_change": {"furthest_move": "O by 1.68 Å", "move_over_0.5_Å": "4 O", "bonds_broken": "2 In–O and 1 Zn–O", "bonds_made": "1 In–O, 1 Ga–O and 1 Zn–O"}, "saddle": {"its_unstable_mode_moves_most": "O", "moving_O's_metals": "In at 2.04 Å (5 O), In at 2.15 Å (6 O), In at 2.37 Å (6 O)", "atoms_within_3.5_Å_of_the_moving_O_xyz": "O 0.00 0.00 0.00; In 0.44 0.81 -1.81; In -0.19 0.71 2.02; In -0.43 -2.33 -0.05; O -1.93 -1.21 -1.13; Ga -2.58 0.06 0.12; O -0.36 -1.83 2.06; O 1.80 -2.27 -0.35; O 1.75 0.19 2.38; O -2.25 0.08 2.00; O -0.46 2.68 1.38; O -0.32 2.79 -1.42; O 0.93 -1.02 -2.99; In 2.82 -1.16 1.32; Ga -1.49 3.06 -0.10; O -1.19 0.50 -3.18; O -2.92 1.86 -0.10", "imaginary_wavenumber_cm⁻¹": 93}, "end": {"it_is": "an oxide ion", "its_anions": [{"atom": "O", "its_metals_(and_how_many_O_each_has)": "Zn at 1.95 Å (4 O), Ga at 1.98 Å (5 O), In at 2.14 Å (6 O), In at 2.24 Å (6 O)", "Bader_charge_e": -1.28}]}, "end_over_the_start_eV": {"r²SCAN": 0.73, "HSE06": 0.71, "DD-PBE0": 0.71, "HISS": 0.71, "HSE06, relaxed": 0.7}, "barrier_eV": {"r²SCAN": 0.89, "HSE06": 0.88, "DD-PBE0": 0.87, "HISS": 0.85, "HSE06, relaxed": 0.87}, "barrier's_range_across_methods": {"eV": 0.04, "percent_of_their_mean": 4}, "repeats": [{"method": "r²SCAN in VASP 6.6.1, with its usual PAW potentials (In_d, Ga_d, Zn and O), at 600 eV and at the same k-point and structures. Where a filled level lies within 0.5 eV of the conduction edge, the lower of a singlet and a triplet is taken. A charged cell's PBEsol start warns of BRMIX, as it begins from neutral atoms.", "barrier_eV": 0.93}], "zero-point_change_eV": 0.02, "rates": {"100 °C": {"prefactor_THz": 4.5, "log10_of_the_rate_per_second": {"r²SCAN": 0.7, "HSE06": 0.8, "DD-PBE0": 0.9, "HISS": 1.2, "HSE06, relaxed": 0.9}, "range_in_decades": 0.5}, "250 °C": {"prefactor_THz": 5.2, "log10_of_the_rate_per_second": {"r²SCAN": 4.2, "HSE06": 4.3, "DD-PBE0": 4.3, "HISS": 4.5, "HSE06, relaxed": 4.3}, "range_in_decades": 0.3}, "400 °C": {"prefactor_THz": 5.5, "log10_of_the_rate_per_second": {"r²SCAN": 6.1, "HSE06": 6.2, "DD-PBE0": 6.2, "HISS": 6.4, "HSE06, relaxed": 6.2}, "range_in_decades": 0.3}}}, {"hop": "the spare oxide ion moves on", "the_spare's_place_moves,_whichever_O_takes_it,_by_Å": 1.53, "saddles_on_the_way": 2, "film's_change": {"furthest_move": "O by 1.53 Å", "move_over_0.5_Å": "10 O, 2 Ga and 1 In", "bonds_broken": "4 In–O and 3 Ga–O", "bonds_made": "3 In–O, 3 Ga–O and 1 Zn–O"}, "saddle": {"its_unstable_mode_moves_most": "O", "moving_O's_metals": "In at 2.01 Å (5 O), In at 2.04 Å (5 O)", "atoms_within_3.5_Å_of_the_moving_O_xyz": "O 0.00 0.00 0.00; In 0.65 1.57 -1.08; In 0.79 -1.84 -0.41; O 1.13 2.32 1.18; O 2.69 -0.99 0.14; O -0.84 -2.08 -1.83; In 2.36 0.67 1.72; Ga -2.25 -0.90 -1.80; O 1.52 0.49 -2.72; O -1.15 2.35 -1.77; O 0.93 -0.51 2.97; O -3.19 -0.38 -0.27; O 0.44 -3.15 1.23; Ga -0.76 0.13 3.39", "imaginary_wavenumber_cm⁻¹": 91}, "end": {"it_is": "an oxide ion", "its_anions": [{"atom": "O", "its_metals_(and_how_many_O_each_has)": "Ga at 1.98 Å (5 O), In at 2.03 Å (6 O), In at 2.07 Å (5 O)", "Bader_charge_e": -1.29}]}, "end_over_the_start_eV": {"r²SCAN": 0.18, "HSE06": 0.11, "DD-PBE0": 0.09, "HISS": 0.01, "HSE06, relaxed": 0.12}, "barrier_eV": {"r²SCAN": 0.9, "HSE06": 0.91, "DD-PBE0": 0.92, "HISS": 1.0, "HSE06, relaxed": 0.91}, "barrier's_range_across_methods": {"eV": 0.11, "percent_of_their_mean": 11}, "zero-point_change_eV": -0.04, "rates": {"100 °C": {"prefactor_THz": 35.0, "log10_of_the_rate_per_second": {"r²SCAN": 1.4, "HSE06": 1.3, "DD-PBE0": 1.1, "HISS": 0.0, "HSE06, relaxed": 1.2}, "range_in_decades": 1.4}, "250 °C": {"prefactor_THz": 32.0, "log10_of_the_rate_per_second": {"r²SCAN": 4.9, "HSE06": 4.8, "DD-PBE0": 4.6, "HISS": 3.8, "HSE06, relaxed": 4.7}, "range_in_decades": 1.0}, "400 °C": {"prefactor_THz": 30.0, "log10_of_the_rate_per_second": {"r²SCAN": 6.8, "HSE06": 6.7, "DD-PBE0": 6.6, "HISS": 6.0, "HSE06, relaxed": 6.6}, "range_in_decades": 0.8}}, "notes": ["Much of the cell rearranges on the way, so its barrier and prefactor may depend strongly on the cell's size."]}], "barriers_of_the_other_hops_that_were_found,_in_r²SCAN_at_the_lower_cutoff_eV": [1.09, 1.53, 1.63], "notes": ["In r²SCAN, another charge's lowest form lies under the top of every hop that was found, so it may sooner change its charge. Doing so in place may take more."]}, {"charge": "0", "start": {"it_is": "a peroxide ion", "bonds": ["O–O at 1.480 Å"], "its_anions": [{"atom": "O", "its_metals_(and_how_many_O_each_has)": "Ga at 2.06 Å (6 O), Ga at 2.24 Å (5 O), In at 2.28 Å (6 O)", "Bader_charge_e": -0.74}, {"atom": "O", "its_metals_(and_how_many_O_each_has)": "In at 2.19 Å (6 O), In at 2.45 Å (6 O)", "Bader_charge_e": -0.66}]}, "other_charges'_lowest_forms,_with_electrons_at_the_conduction_edge": {"−1": {"away_Å": 1.3, "over_this_start,_with_that_move_but_no_barrier_eV": {"r²SCAN": -0.26, "HSE06": -0.31, "DD-PBE0": -0.76, "HISS": -0.77, "HSE06, relaxed": -0.35}}, "−2": {"away_Å": 2.1, "over_this_start,_with_that_move_but_no_barrier_eV": {"r²SCAN": -0.96, "HSE06": -1.34, "DD-PBE0": -2.21, "HISS": -2.19, "HSE06, relaxed": -1.4}}}, "search": "36 relaxations at neighbouring places, 12 NEBs and 13 saddles, some of which may be the same", "hops": [{"hop": "the O–O bond passes to another pair of O", "saddles_on_the_way": 1, "film's_change": {"furthest_move": "O by 1.50 Å", "move_over_0.5_Å": "3 O, 1 Zn and 1 Ga", "bonds_broken": "1 Ga–O and 1 Zn–O"}, "saddle": {"its_unstable_mode_moves_most": "O", "bonds": ["O–O at 1.951 Å", "O–O at 2.001 Å"], "its_anions": [{"atom": "O", "its_metals_(and_how_many_O_each_has)": "Ga at 1.95 Å (6 O), Ga at 2.01 Å (5 O), In at 2.18 Å (6 O)", "Bader_charge_e": -1.04}, {"atom": "O", "its_metals_(and_how_many_O_each_has)": "Zn at 1.89 Å (3 O), In at 2.05 Å (5 O), In at 2.51 Å (7 O)", "Bader_charge_e": -1.0}, {"atom": "O", "its_metals_(and_how_many_O_each_has)": "In at 2.17 Å (7 O), In at 2.63 Å (6 O)", "Bader_charge_e": -0.63}], "moving_O's_metals": "In at 2.17 Å (7 O), In at 2.63 Å (6 O)", "atoms_within_3.5_Å_of_the_moving_O_xyz": "O 0.00 0.00 0.00; O 1.63 0.43 -0.98; O -1.68 0.57 0.92; In -1.61 -0.35 -1.41; Zn -0.54 1.97 1.48; In 0.74 -2.16 1.30; Ga 2.19 2.07 0.04; O 2.30 1.02 1.69; O 0.62 2.96 0.37; O -0.56 0.96 -2.86; O -0.28 -1.25 2.81; O 2.48 -1.86 0.24; O -2.50 1.63 -1.37; Ga 2.88 -1.00 -1.43; O -2.95 -1.60 -0.19; O -0.33 -3.35 -0.23; In -2.24 -0.68 2.45", "imaginary_wavenumber_cm⁻¹": 349}, "end": {"it_is": "a peroxide ion", "bonds": ["O–O at 1.487 Å"], "its_anions": [{"atom": "O", "its_metals_(and_how_many_O_each_has)": "Zn at 1.96 Å (3 O), In at 2.11 Å (5 O)", "Bader_charge_e": -0.7}, {"atom": "O", "its_metals_(and_how_many_O_each_has)": "In at 2.15 Å (6 O), In at 2.35 Å (6 O)", "Bader_charge_e": -0.66}]}, "end_over_the_start_eV": {"r²SCAN": 0.51, "HSE06": 0.39, "DD-PBE0": 0.36, "HISS": 0.28, "HSE06, relaxed": 0.39}, "barrier_eV": {"r²SCAN": 1.39, "HSE06": 1.76, "DD-PBE0": 1.82, "HISS": 2.05, "HSE06, relaxed": 1.74}, "barrier's_range_across_methods": {"eV": 0.66, "percent_of_their_mean": 37}, "repeats": [{"method": "r²SCAN in VASP 6.6.1, with its usual PAW potentials (In_d, Ga_d, Zn and O), at 600 eV and at the same k-point and structures. Where a filled level lies within 0.5 eV of the conduction edge, the lower of a singlet and a triplet is taken. A charged cell's PBEsol start warns of BRMIX, as it begins from neutral atoms.", "barrier_eV": 1.43}], "zero-point_change_eV": 0.0, "rates": {"100 °C": {"prefactor_THz": 3.5, "log10_of_the_rate_per_second": {"r²SCAN": -6.3, "HSE06": -11.2, "DD-PBE0": -12.0, "HISS": -15.2, "HSE06, relaxed": -10.9}, "range_in_decades": 8.9}, "250 °C": {"prefactor_THz": 3.4, "log10_of_the_rate_per_second": {"r²SCAN": -0.9, "HSE06": -4.4, "DD-PBE0": -5.0, "HISS": -7.2, "HSE06, relaxed": -4.2}, "range_in_decades": 6.3}, "400 °C": {"prefactor_THz": 3.4, "log10_of_the_rate_per_second": {"r²SCAN": 2.1, "HSE06": -0.6, "DD-PBE0": -1.1, "HISS": -2.8, "HSE06, relaxed": -0.5}, "range_in_decades": 4.9}}}], "barriers_of_the_other_hops_that_were_found,_in_r²SCAN_at_the_lower_cutoff_eV": [1.49, 1.58, 1.77, 2.21, 2.29, 2.54], "notes": ["In r²SCAN, HSE06, DD-PBE0, HISS and relaxed HSE06, another charge's lowest form lies under the top of every hop that was found, so it may sooner change its charge in a film that has free electrons. Doing so in place may take more."]}], "note_on_the_runs": "A run of rough relaxations has up to four, with the time of all and the steps of the longest.", "run_times": ["rough r²SCAN relaxations of a search, in our DFT code, 15 runs (175 atoms): 677 to 2,708 s each on 4 vCPUs (AMD EPYC, Intel Xeon).", "rough r²SCAN bands, with their saddles and descents, in our DFT code, 22 runs (175 atoms): 179 to 4,800 s each on 4 vCPUs (AMD EPYC, Intel Xeon).", "r²SCAN saddle search and single point, in our DFT code, 3 runs (175 atoms): 769 to 1,177 s each on 8 vCPUs (Intel Xeon).", "single points in HSE06, DD-PBE0, HISS, with the search for lower states, in our DFT code, 6 runs (175 atoms): 44 to 62 s each on one H100.", "HSE06 saddle search and single point, in our DFT code, 3 runs (175 atoms): 33 to 42 s each on one H100.", "r²SCAN relaxation and single point, in our DFT code, 3 runs (175 atoms): 185 to 723 s each on 8 vCPUs (AMD EPYC, Intel Xeon).", "HSE06 relaxation and single point, in our DFT code, 3 runs (175 atoms): 23 to 32 s each on one H100.", "the whole cell's rough r²SCAN force constants, by finite differences, in our DFT code, 5 runs (175 atoms): 196 to 215 s each on one H100."]}